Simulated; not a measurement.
{"series": "Adsorption of F on hexagonal La₂O₃(0001)", "what_changes": "how the surface is ended", "about": "These values are gathered from the members' own records, and the series may have further members that aren't given here. A pair of members is compared in the methods that have both. The methods disagree on it if two put it in opposite orders, each by more than any stated margin, and it's otherwise too close to tell if one is within that margin. Signs are counted likewise. A percentage is null where the mean size is within the margin. Agreement between methods doesn't show that they're right.", "quantities": [{"quantity": "adsorption energy, in eV", "methods_and_checks": ["Plane-wave PAW DFT, with one adsorbate in a periodic slab's cell. A learned potential proposed the poses, r²SCAN+rVV10 relaxed the best, and the other functionals took its lowest structure, which they relaxed again on metals and left as it was elsewhere, so another form may be lower in them. Each value is for the lowest structure found in which the adsorbate stays whole, counted from the clean slab and the free adsorbate, and is negative for binding. A member that reacted in every start, or in effect in its lowest structure, is missing. Reactions weren't searched for and no barrier was calculated, so a member with no remark on a lower product may be only metastable too. Members can also differ in their cell, as each one's coverage shows, and unlike surfaces in their slab's thickness and in how fully they're ended."], "members": [{"member": "bare hexagonal La₂O₃(0001)", "note": "0.8 per nm²; F bonded to the surface's La at 2.39 Å; its class is unchecked against measurements", "r²SCAN+rVV10": -2.99, "rev-vdW-DF2": -3.12, "RPBE-D3": -2.78, "HSE06-D3": -2.68, "ωB97M-V": -2.56}, {"member": "fluorinated hexagonal La₂O₃(0001), with 15.0 F per nm²", "note": "0.8 per nm²; F bonded to the surface's La at 2.41 Å, with 1 La–F bond of the slab opened; counted from a metastable form of the clean slab; its class is unchecked against measurements", "r²SCAN+rVV10": -3.1, "rev-vdW-DF2": -3.21, "RPBE-D3": -2.95, "HSE06-D3": -2.63, "ωB97M-V": -2.84}, {"member": "hydroxylated hexagonal La₂O₃(0001), with 10.0 OH per nm²", "note": "0.8 per nm²; F bonded to the surface's La at 2.38 Å, hydrogen-bonded; counted from a metastable form of the clean slab; its class is unchecked against measurements", "r²SCAN+rVV10": -3.49, "rev-vdW-DF2": -3.6, "RPBE-D3": -3.14, "HSE06-D3": -3.17, "ωB97M-V": -3.16}], "agreement": {"margin": 0.05, "all methods": {"on_each_member's_sign": {"agree": 3, "disagree": 0}, "on_each_pair's_order": {"agree": 2, "disagree": 0, "too_close_to_tell": 1}}, "rev-vdW-DF2 against r²SCAN+rVV10": {"on_each_member's_sign": {"agree": 3, "disagree": 0}, "on_each_pair's_order": {"agree": 3, "disagree": 0}, "mean_difference": -0.117, "mean_absolute_difference_as_percent_of_the_mean_size": 3.7, "mean_absolute_difference_in_changes_between_members_as_percent_of_their_mean_size": 4.0}, "RPBE-D3 against r²SCAN+rVV10": {"on_each_member's_sign": {"agree": 3, "disagree": 0}, "on_each_pair's_order": {"agree": 3, "disagree": 0}, "mean_difference": 0.237, "mean_absolute_difference_as_percent_of_the_mean_size": 7.4, "mean_absolute_difference_in_changes_between_members_as_percent_of_their_mean_size": 40.0}, "HSE06-D3 against r²SCAN+rVV10": {"on_each_member's_sign": {"agree": 3, "disagree": 0}, "on_each_pair's_order": {"agree": 2, "disagree": 0, "too_close_to_tell": 1}, "mean_difference": 0.367, "mean_absolute_difference_as_percent_of_the_mean_size": 11.5, "mean_absolute_difference_in_changes_between_members_as_percent_of_their_mean_size": 32.0}, "ωB97M-V against r²SCAN+rVV10": {"on_each_member's_sign": {"agree": 3, "disagree": 0}, "on_each_pair's_order": {"agree": 3, "disagree": 0}, "mean_difference": 0.34, "mean_absolute_difference_as_percent_of_the_mean_size": 10.6, "mean_absolute_difference_in_changes_between_members_as_percent_of_their_mean_size": 34.0}}}]}